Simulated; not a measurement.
{"material": "Fd-3m HfW₂(100) on C2/c Bi₂Ti₄O₁₁(100)", "family": "metals on semiconductors and insulators", "design": {"substrate": "Bi2Ti4O11", "film": "HfW2", "fit": 1}, "method": "One abrupt interface between two stoichiometric slabs in vacuum, at 0 K, with the film strained to the substrate. Indices are on the axes of each space group's standard setting. Each crystal was relaxed beforehand in r²SCAN+rVV10 in VASP. The learned potential PET-MAD ranked its faces and endings, and with D3 chose the arrangement, and but for magnetic metals and some other magnets set the film's thinning and inner displacements and each slab's far face, which DFT holds as they are. r²SCAN+rVV10 in our DFT code (PAW, 480 eV, dipole correction) relaxed up to 6 Å on each side of the interface, and the same atoms of each slab alone, for up to three pairs of endings. The values are those of the pair with the highest work of separation less the cost of its two cuts, which is the potential's less what the bare slabs gain in DFT. Band edges are those of the unstrained bulk crystals in HSE06, plus any spin–orbit shift from r²SCAN in VASP, lined up by the atoms' potentials in each slab's middle, and followed to the interface along any field there.", "check_against_measurements": {"summary": "The barriers were compared with published measurements on 249 pairs, whatever face was measured and with a pair's two barriers related by its measured gap, and were 0.45 eV off for electrons and 0.53 for holes (root mean square), with the largest misses on wide gaps. Their differences between two substrates under one metal beat predicting none, though for electrons only narrowly without the gaps of over 5 eV, but those between two metals on one substrate didn't: they were 0.44 eV off against 0.38, though 70% of those measured at 0.2 eV or more had the right sign. The works were compared with those of 62 pairs, mostly from liquid drops on ceramics or glass and then raised by 28% (the median by which the solid metals' calculated surface energies exceed their liquids' measured surface tensions), and were 0.76 J/m² too high on average, most of all on nitrides, SiC and diamond, and their differences were worse than predicting none (1.04 against 0.54 J/m²). The dipole is unchecked. Where two metals' barriers were calculated to differ by 0.65 eV or more, the measured difference was typically a third of that, so a ranking of metals is the calculation's, and may not hold in real contacts. The 25 electron barriers that were calculated at 0.6 eV or less, with 1.5 eV or more for holes, were 0.5 eV too low on average. About a fifth of the library was added after this comparison: most of its magnets, ordered alloys and semimetals, every crystal of over 24 atoms, and those with Pr, Nd or a noble gas. Eleven electron barriers with those metals, seven of them Cr's, were then 0.77 eV off, or 0.43 without Cr on BN, which was 2.2 eV too low. Three more were stopped unfinished.", "properties": {"electron barrier": {"bar": "missed, with an error in a change of substrate of 0.63 eV, against a bar of 0.40 and 1.31 for predicting no change", "least_change_taken_as_resolved": "0.65 eV"}, "hole barrier": {"bar": "missed, with an error in a change of substrate of 0.80 eV, against a bar of 0.40 and 1.71 for predicting no change", "least_change_taken_as_resolved": "0.8 eV"}}, "failed": {"a barrier's change between two metals on one substrate": "an error of 0.44 eV, against a bar of 0.40 and 0.38 for predicting no change", "work of separation": "an error in a change of 1.04 J/m², against a bar of 0.45 and 0.54 for predicting no change"}}, "known_limit": "Against measurements of liquid metals on crystals with a gap, this method's works of separation did worse than predicting no change. They are those of ideal, clean faces, and can be many times the measured ones, above all on diamond, SiC and nitrides. Our DFT code often warns that a k-mesh, which is shifted off Γ, lacks the crystal's symmetry. For 107 bulk crystals with that warning, the HSE06 gaps were within 0.1 eV of VASP's. Its effect on the slabs is untested.", "warnings": ["Only those faces of Bi₂Ti₄O₁₁ that have small cells were tried, so it may have one of lower energy.", "Nothing tests how far the two crystals would react in time, or whether this interface could be grown. Other faces, endings or oxygen contents can give very different values."], "caution": "Some of these results are doubtful; see the notes after them.", "substrate": {"formula": "Bi2Ti4O11", "space_group": "C2/c", "lattice_lengths_A": [14.6, 3.801, 14.941], "face": "(100)", "cells_in_the_ending": 1, "outer_planes_before_relaxing": "BiO, O at 0.8 Å, O at 1.3 Å, BiO at 2.1 Å (the cut goes through a plane of Bi₂O₂, and leaves it partly filled, with BiO)", "on_the_relaxed_bare_face": "each element's outermost atom lies at a depth of 0.0 Å for O, 0.1 Å for Bi and 2.5 Å for Ti", "hse06_gap_eV": 3.56, "r2scan_rvv10_gap_without_spin_orbit_coupling_eV": 2.52, "spin_orbit_coupling_included": true, "bare_ionisation_energy_eV": 6.96, "bare_electron_affinity_eV": 3.41}, "film": {"formula": "HfW2", "space_group": "Fd-3m", "lattice_lengths_A": [7.558, 7.558, 7.558], "face": "(100)", "cells_in_the_ending": 1, "outer_planes_before_relaxing": "Hf, W₂ at 0.9 Å, Hf at 1.9 Å, W₂ at 2.8 Å", "on_the_relaxed_bare_face": "each element's outermost atom lies at a depth of 0.0 Å for Hf and 0.7 Å for W", "note": "The lattice lengths are the unstrained crystal's, and the bare levels the strained film's.", "bare_work_function_eV": 3.94}, "fit": "4 cells of HfW₂(100) on 2 of Bi₂Ti₄O₁₁(100), with [001] along [010], in 113.6 Å² and 288 atoms; the film is strained by +0.6% and −1.2% in the plane and +0.3% along its normal", "values": {"electron_barrier_eV": 0.41, "hole_barrier_eV": 3.15, "work_of_separation_J_per_m2": 2.41, "shortest_distance_across_A": 1.88, "interface_dipole_eV": 0.13}, "standard_errors": {"electron_barrier_eV": 0.2, "hole_barrier_eV": 0.2, "interface_dipole_eV": 0.2}, "definitions": {"electron_barrier_eV": "The substrate's conduction edge less the Fermi level.", "hole_barrier_eV": "The Fermi level less the substrate's valence edge.", "work_of_separation_J_per_m2": "The energy to part the interface into two relaxed slabs, with the film still strained.", "shortest_distance_across_A": "The shortest distance between an atom of the substrate and one of the film.", "interface_dipole_eV": "How far joining raises the film's levels against the substrate's, from where a common vacuum level puts them.", "standard_errors": "Rough allowances for tied endings, a field in a slab, charge in r²SCAN's bands or a semimetal's gap on the k-mesh. They aren't statistical, and leave out the method's own error."}, "search": ["the learned potential PET-MAD, with D3's dispersion, relaxed 32 placings of 2 pairs of endings, and has a work of separation of 2.38 J/m² for this one", "Bi₂Ti₄O₁₁ ends, before relaxing and in one cell of its face, in BiO, O at 0.8 Å, O at 1.3 Å, BiO at 2.1 Å (the cut goes through a plane of Bi₂O₂, and leaves it partly filled, with BiO)", "HfW₂ ends, before relaxing and in one cell of its face, in Hf, W₂ at 0.9 Å, Hf at 1.9 Å, W₂ at 2.8 Å"], "other_endings": ["in the same DFT with HfW₂ ending in W₂, Hf at 0.9 Å, W₂ at 1.9 Å, Hf at 2.8 Å, which ranks 0.22 J/m² behind: electron barrier 0.40 eV, hole barrier 3.16 eV, dipole +0.36 eV and work of separation 2.18 J/m², with a bare work function of 4.16 eV for HfW₂ and W–O nearest across (its joined cell's furthest atom, of O, moved 2.45 Å; less sure, for charge in r²SCAN's own bands, a rearranged joined cell and the start of a reaction or of mixing)"], "bonding": "shortest distance across 1.88 Å (W–O, the film's atom first); contacts within 1.17 times their covalent radii and 0.7 Å of both atoms' shortest: W–O 4.4 per nm² at 1.88–2.16 Å, Hf–O 6.2 per nm² at 1.96–2.26 Å, W–Bi 2.6 per nm² at 2.73–3.04 Å, Hf–Bi 0.9 per nm² at 2.88 Å", "structure": {"cell_A": [[7.603, 0.0, 0.0], [0.0, 14.941, 0.0], [0.0, 0.0, 50.4]], "symbols": "Bi O O O O Bi Ti Ti O O O O Ti Ti O O O O O O Ti Ti O O O O Ti Ti Bi Bi O O O O O O O O Bi Bi Ti Ti O O O O Ti Ti O O O O O O Ti Ti O O O O Ti Ti Bi Bi O O O O O O O O Bi Bi Ti Ti O O O O Ti Ti O O O O O O Ti Ti O O O O Ti Ti Bi O O O O Bi Bi O O O O Bi Ti Ti O O O O Ti Ti O O O O O O Ti Ti O O O O Ti Ti Bi Bi O O O O O O O O Bi Bi Ti Ti O O O O Ti Ti O O O O O O Ti Ti O O O O Ti Ti Bi Bi O O O O O O O O Bi Bi Ti Ti O O O O Ti Ti O O O O O O Ti Ti O O O O Ti Ti Bi O O O O Bi W W Hf W W Hf W W Hf W W Hf W W Hf W W Hf W W Hf W W Hf W W Hf W W Hf W W Hf W W Hf W W Hf W W Hf W W Hf W W Hf W W Hf W W Hf W W Hf W W Hf W W Hf W W Hf W W Hf W W Hf W W Hf W W Hf W W Hf W W Hf", "substrate_atoms": 204, "positions_from_the_learned_potential_A": [[2.53, 13.51, 7.09], [0.9, 12.09, 6.98], [0.99, 0.03, 7.77], [2.89, 9.57, 8.2], [2.82, 12.54, 8.96], [0.7, 11.03, 8.79], [2.82, 8.24, 9.46], [0.94, 0.49, 9.53], [2.86, 0.28, 9.69], [0.94, 7.75, 9.38], [2.84, 6.33, 10.28], [0.95, 13.8, 10.52], [2.84, 13.6, 10.86], [0.95, 6.22, 10.8], [2.84, 9.29, 10.88], [0.96, 2.05, 10.55], [2.93, 11.91, 11.58], [0.91, 4.56, 11.56], [0.94, 7.16, 12.3], [2.85, 14.48, 12.42], [0.95, 2.81, 12.16], [2.84, 10.31, 12.42], [0.96, 10.12, 12.76], [2.85, 2.56, 12.59], [0.94, 1.19, 13.6], [2.86, 8.66, 13.6], [0.98, 8.39, 13.71], [2.82, 0.92, 13.71], [0.69, 12.9, 14.16], [3.11, 5.43, 14.16], [0.98, 3.97, 14.25], [2.82, 11.44, 14.25], [0.9, 6.82, 14.93], [2.9, 14.29, 14.93], [1.0, 9.3, 15.5], [2.8, 1.83, 15.5], [0.92, 12.15, 16.18], [2.88, 4.68, 16.18], [1.21, 3.22, 16.27], [2.6, 10.69, 16.27], [0.92, 7.73, 16.73], [2.88, 0.26, 16.73], [0.96, 14.93, 16.83], [2.84, 7.46, 16.83], [0.94, 6.0, 17.7], [2.86, 13.47, 17.7], [0.95, 13.27, 18.07], [2.85, 5.8, 18.07], [0.95, 9.02, 18.08], [2.85, 1.55, 18.08], [1.04, 11.6, 18.86], [2.76, 4.13, 18.86], [2.85, 6.71, 19.64], [0.95, 14.18, 19.64], [2.85, 2.46, 19.65], [0.95, 9.93, 19.65], [2.86, 9.73, 20.02], [0.94, 2.26, 20.02], [2.84, 0.79, 20.89], [0.96, 8.26, 20.89], [2.88, 7.99, 20.99], [0.92, 0.52, 20.99], [2.6, 12.51, 21.45], [1.21, 5.04, 21.45], [2.88, 3.58, 21.54], [0.92, 11.05, 21.54], [2.8, 6.43, 22.22], [1.0, 13.9, 22.22], [2.9, 8.91, 22.79], [0.9, 1.44, 22.79], [2.82, 11.75, 23.47], [0.98, 4.28, 23.47], [3.11, 2.83, 23.56], [0.69, 10.3, 23.56], [2.82, 7.34, 24.01], [0.98, 14.81, 24.01], [2.87, 14.48, 24.13], [0.93, 7.11, 24.18], [2.83, 5.61, 25.05], [0.95, 13.05, 25.0], [2.85, 12.83, 25.24], [0.95, 5.4, 25.39], [2.84, 8.49, 25.53], [1.12, 1.26, 25.29], [2.87, 11.1, 26.06], [0.65, 3.81, 26.13], [1.0, 6.4, 27.14], [3.02, 13.63, 26.85], [1.02, 1.99, 26.92], [2.83, 9.57, 26.9], [0.92, 9.43, 27.46], [2.92, 1.92, 27.4], [1.0, 0.28, 27.87], [2.81, 8.07, 28.74], [0.87, 7.76, 28.33], [2.86, 14.87, 28.06], [3.13, 4.24, 28.98], [1.01, 3.36, 28.63], [0.74, 7.69, 30.26], [2.71, 13.92, 29.6], [2.09, 5.54, 31.08], [0.32, 1.45, 30.27], [6.33, 13.51, 7.09], [4.7, 12.09, 6.98], [4.79, 0.03, 7.77], [6.69, 9.57, 8.2], [6.62, 12.54, 8.96], [4.5, 11.03, 8.79], [6.62, 8.24, 9.46], [4.74, 0.49, 9.53], [6.66, 0.28, 9.69], [4.74, 7.75, 9.38], [6.64, 6.33, 10.28], [4.75, 13.8, 10.52], [6.65, 13.6, 10.86], [4.75, 6.22, 10.8], [6.65, 9.29, 10.88], [4.76, 2.05, 10.55], [6.73, 11.91, 11.58], [4.71, 4.56, 11.56], [4.74, 7.16, 12.3], [6.65, 14.48, 12.42], [4.75, 2.81, 12.16], [6.64, 10.31, 12.42], [4.76, 10.12, 12.76], [6.65, 2.56, 12.59], [4.74, 1.19, 13.6], [6.67, 8.66, 13.6], [4.78, 8.39, 13.71], [6.62, 0.92, 13.71], [4.5, 12.9, 14.16], [6.91, 5.43, 14.16], [4.78, 3.97, 14.25], [6.62, 11.44, 14.25], [4.7, 6.82, 14.93], [6.7, 14.29, 14.93], [4.8, 9.3, 15.5], [6.6, 1.83, 15.5], [4.72, 12.15, 16.18], [6.68, 4.68, 16.18], [5.01, 3.22, 16.27], [6.4, 10.69, 16.27], [4.72, 7.73, 16.73], [6.68, 0.26, 16.73], [4.76, 14.93, 16.83], [6.64, 7.46, 16.83], [4.74, 6.0, 17.7], [6.66, 13.47, 17.7], [4.75, 13.27, 18.07], [6.65, 5.8, 18.07], [4.75, 9.02, 18.08], [6.65, 1.55, 18.08], [4.84, 11.6, 18.86], [6.56, 4.13, 18.86], [6.65, 6.71, 19.64], [4.75, 14.18, 19.64], [6.65, 2.46, 19.65], [4.75, 9.93, 19.65], [6.66, 9.73, 20.02], [4.74, 2.26, 20.02], [6.64, 0.79, 20.89], [4.76, 8.26, 20.89], [6.68, 7.99, 20.99], [4.72, 0.52, 20.99], [6.4, 12.51, 21.45], [5.01, 5.04, 21.45], [6.68, 3.58, 21.54], [4.72, 11.05, 21.54], [6.6, 6.43, 22.22], [4.8, 13.9, 22.22], [6.7, 8.91, 22.79], [4.7, 1.44, 22.79], [6.62, 11.75, 23.47], [4.78, 4.28, 23.47], [6.91, 2.83, 23.56], [4.5, 10.3, 23.56], [6.62, 7.34, 24.01], [4.78, 14.81, 24.01], [6.68, 14.56, 24.23], [4.72, 7.09, 24.16], [6.63, 5.69, 25.1], [4.78, 13.02, 24.92], [6.63, 12.82, 25.32], [4.74, 5.36, 25.35], [6.6, 8.56, 25.46], [4.7, 1.14, 25.38], [6.64, 11.12, 26.1], [4.75, 3.74, 26.06], [4.69, 6.32, 27.1], [6.6, 13.56, 27.0], [4.88, 2.03, 26.94], [6.56, 9.52, 26.89], [4.68, 9.38, 27.48], [6.71, 1.65, 27.21], [4.78, 0.44, 28.14], [6.58, 8.03, 28.34], [4.73, 7.57, 28.34], [6.56, 14.8, 28.23], [6.98, 4.7, 28.38], [5.3, 3.42, 28.61], [4.61, 6.78, 30.1], [6.11, 13.77, 29.87], [6.9, 5.22, 30.87], [3.98, 1.85, 30.55], [1.62, 6.21, 43.42], [3.68, 8.2, 43.42], [6.45, 7.2, 42.57], [1.69, 8.14, 41.69], [3.59, 6.26, 41.69], [0.74, 5.33, 40.74], [1.69, 10.0, 39.79], [7.39, 8.13, 39.78], [2.64, 7.2, 38.85], [1.69, 4.4, 37.88], [7.39, 6.27, 37.88], [0.74, 9.07, 36.93], [1.69, 6.3, 35.91], [3.59, 8.13, 35.95], [6.46, 7.21, 34.94], [1.7, 8.12, 33.95], [3.64, 6.31, 33.98], [0.75, 5.38, 32.85], [1.72, 10.15, 32.32], [7.39, 8.18, 31.97], [2.75, 7.42, 30.88], [1.62, 13.68, 43.42], [3.68, 0.73, 43.42], [6.45, 14.67, 42.57], [1.69, 0.67, 41.69], [3.59, 13.73, 41.69], [0.74, 12.8, 40.74], [1.69, 2.53, 39.79], [7.39, 0.66, 39.78], [2.64, 14.67, 38.85], [1.69, 11.87, 37.88], [7.39, 13.74, 37.88], [0.74, 1.6, 36.93], [1.7, 13.71, 36.03], [3.58, 0.64, 36.02], [6.41, 14.64, 35.16], [1.66, 0.63, 34.18], [3.61, 13.7, 34.09], [0.69, 12.74, 33.28], [1.7, 2.52, 32.42], [7.16, 0.41, 32.67], [2.43, 14.48, 31.43], [5.42, 2.47, 43.42], [7.48, 4.46, 43.42], [2.64, 3.46, 42.57], [5.49, 4.4, 41.69], [7.4, 2.53, 41.69], [4.54, 1.6, 40.74], [5.49, 6.27, 39.79], [3.59, 4.4, 39.78], [6.44, 3.47, 38.85], [5.49, 0.66, 37.88], [3.59, 2.53, 37.88], [4.54, 5.33, 36.93], [5.48, 2.57, 36.03], [7.39, 4.46, 35.96], [2.63, 3.52, 35.03], [5.45, 4.46, 34.07], [7.34, 2.57, 34.15], [4.49, 1.54, 33.39], [5.53, 6.43, 31.97], [3.43, 4.36, 32.12], [6.26, 3.46, 31.54], [5.42, 9.94, 43.42], [7.48, 11.93, 43.42], [2.64, 10.93, 42.57], [5.49, 11.87, 41.69], [7.4, 10.0, 41.69], [4.54, 9.07, 40.74], [5.49, 13.74, 39.79], [3.59, 11.87, 39.78], [6.44, 10.94, 38.85], [5.49, 8.14, 37.88], [3.59, 10.0, 37.88], [4.54, 12.8, 36.93], [5.5, 9.98, 35.98], [7.37, 11.85, 36.01], [2.66, 10.92, 35.04], [5.5, 11.87, 34.08], [7.4, 9.99, 34.09], [4.57, 9.1, 33.15], [5.63, 13.63, 31.69], [3.69, 11.85, 32.27], [6.51, 10.9, 31.47]], "relaxed_positions_A": [[2.53, 13.51, 7.09], [0.9, 12.09, 6.98], [0.99, 0.03, 7.77], [2.89, 9.57, 8.2], [2.82, 12.54, 8.96], [0.7, 11.03, 8.79], [2.82, 8.24, 9.46], [0.94, 0.49, 9.53], [2.86, 0.28, 9.69], [0.94, 7.75, 9.38], [2.84, 6.33, 10.28], [0.95, 13.8, 10.52], [2.84, 13.6, 10.86], [0.95, 6.22, 10.8], [2.84, 9.29, 10.88], [0.96, 2.05, 10.55], [2.93, 11.91, 11.58], [0.91, 4.56, 11.56], [0.94, 7.16, 12.3], [2.85, 14.48, 12.42], [0.95, 2.81, 12.16], [2.84, 10.31, 12.42], [0.96, 10.12, 12.76], [2.85, 2.56, 12.59], [0.94, 1.19, 13.6], [2.86, 8.66, 13.6], [0.98, 8.39, 13.71], [2.82, 0.92, 13.71], [0.69, 12.9, 14.16], [3.11, 5.43, 14.16], [0.98, 3.97, 14.25], [2.82, 11.44, 14.25], [0.9, 6.82, 14.93], [2.9, 14.29, 14.93], [1.0, 9.3, 15.5], [2.8, 1.83, 15.5], [0.92, 12.15, 16.18], [2.88, 4.68, 16.18], [1.21, 3.22, 16.27], [2.6, 10.69, 16.27], [0.92, 7.73, 16.73], [2.88, 0.26, 16.73], [0.96, 14.93, 16.83], [2.84, 7.46, 16.83], [0.94, 6.0, 17.7], [2.86, 13.47, 17.7], [0.95, 13.27, 18.07], [2.85, 5.8, 18.07], [0.95, 9.02, 18.08], [2.85, 1.55, 18.08], [1.04, 11.6, 18.86], [2.76, 4.13, 18.86], [2.85, 6.71, 19.64], [0.95, 14.18, 19.64], [2.85, 2.46, 19.65], [0.95, 9.93, 19.65], [2.86, 9.73, 20.02], [0.94, 2.26, 20.02], [2.84, 0.79, 20.89], [0.96, 8.26, 20.89], [2.88, 7.99, 20.99], [0.92, 0.52, 20.99], [2.6, 12.51, 21.45], [1.21, 5.04, 21.45], [2.88, 3.58, 21.54], [0.92, 11.05, 21.54], [2.8, 6.43, 22.22], [1.0, 13.9, 22.22], [2.9, 8.91, 22.79], [0.9, 1.44, 22.79], [2.82, 11.75, 23.47], [0.98, 4.28, 23.47], [3.11, 2.83, 23.56], [0.69, 10.3, 23.56], [2.82, 7.34, 24.01], [0.98, 14.81, 24.01], [2.87, 14.48, 24.11], [0.93, 7.09, 24.15], [2.83, 5.61, 25.06], [0.95, 13.07, 25.01], [2.85, 12.83, 25.27], [0.95, 5.44, 25.44], [2.83, 8.49, 25.52], [1.08, 1.26, 25.26], [2.87, 11.09, 26.02], [0.66, 3.81, 26.11], [0.99, 6.42, 27.12], [3.03, 13.63, 26.86], [1.03, 2.01, 26.94], [2.83, 9.56, 26.91], [0.92, 9.46, 27.46], [2.9, 1.89, 27.34], [1.0, 0.29, 27.85], [2.82, 8.11, 28.73], [0.87, 7.8, 28.34], [2.83, 14.85, 28.11], [3.22, 4.29, 29.19], [0.94, 3.27, 28.61], [0.76, 7.81, 30.29], [2.63, 13.85, 29.6], [2.05, 5.63, 31.19], [0.3, 1.41, 30.26], [6.33, 13.51, 7.09], [4.7, 12.09, 6.98], [4.79, 0.03, 7.77], [6.69, 9.57, 8.2], [6.62, 12.54, 8.96], [4.5, 11.03, 8.79], [6.62, 8.24, 9.46], [4.74, 0.49, 9.53], [6.66, 0.28, 9.69], [4.74, 7.75, 9.38], [6.64, 6.33, 10.28], [4.75, 13.8, 10.52], [6.65, 13.6, 10.86], [4.75, 6.22, 10.8], [6.65, 9.29, 10.88], [4.76, 2.05, 10.55], [6.73, 11.91, 11.58], [4.71, 4.56, 11.56], [4.74, 7.16, 12.3], [6.65, 14.48, 12.42], [4.75, 2.81, 12.16], [6.64, 10.31, 12.42], [4.76, 10.12, 12.76], [6.65, 2.56, 12.59], [4.74, 1.19, 13.6], [6.67, 8.66, 13.6], [4.78, 8.39, 13.71], [6.62, 0.92, 13.71], [4.5, 12.9, 14.16], [6.91, 5.43, 14.16], [4.78, 3.97, 14.25], [6.62, 11.44, 14.25], [4.7, 6.82, 14.93], [6.7, 14.29, 14.93], [4.8, 9.3, 15.5], [6.6, 1.83, 15.5], [4.72, 12.15, 16.18], [6.68, 4.68, 16.18], [5.01, 3.22, 16.27], [6.4, 10.69, 16.27], [4.72, 7.73, 16.73], [6.68, 0.26, 16.73], [4.76, 14.93, 16.83], [6.64, 7.46, 16.83], [4.74, 6.0, 17.7], [6.66, 13.47, 17.7], [4.75, 13.27, 18.07], [6.65, 5.8, 18.07], [4.75, 9.02, 18.08], [6.65, 1.55, 18.08], [4.84, 11.6, 18.86], [6.56, 4.13, 18.86], [6.65, 6.71, 19.64], [4.75, 14.18, 19.64], [6.65, 2.46, 19.65], [4.75, 9.93, 19.65], [6.66, 9.73, 20.02], [4.74, 2.26, 20.02], [6.64, 0.79, 20.89], [4.76, 8.26, 20.89], [6.68, 7.99, 20.99], [4.72, 0.52, 20.99], [6.4, 12.51, 21.45], [5.01, 5.04, 21.45], [6.68, 3.58, 21.54], [4.72, 11.05, 21.54], [6.6, 6.43, 22.22], [4.8, 13.9, 22.22], [6.7, 8.91, 22.79], [4.7, 1.44, 22.79], [6.62, 11.75, 23.47], [4.78, 4.28, 23.47], [6.91, 2.83, 23.56], [4.5, 10.3, 23.56], [6.62, 7.34, 24.01], [4.78, 14.81, 24.01], [6.67, 14.55, 24.18], [4.73, 7.09, 24.14], [6.63, 5.7, 25.1], [4.77, 13.02, 24.91], [6.64, 12.83, 25.34], [4.73, 5.4, 25.39], [6.62, 8.56, 25.44], [4.71, 1.15, 25.36], [6.65, 11.12, 26.06], [4.77, 3.75, 26.05], [4.69, 6.33, 27.1], [6.6, 13.57, 26.99], [4.86, 2.05, 26.95], [6.58, 9.52, 26.89], [4.69, 9.4, 27.47], [6.68, 1.65, 27.21], [4.75, 0.44, 28.13], [6.58, 8.04, 28.34], [4.73, 7.61, 28.33], [6.53, 14.82, 28.23], [6.98, 4.67, 28.39], [5.27, 3.39, 28.63], [4.6, 6.83, 30.11], [6.05, 13.79, 29.86], [6.81, 5.19, 30.71], [3.95, 1.75, 30.58], [1.59, 6.21, 43.44], [3.65, 8.2, 43.44], [6.42, 7.2, 42.59], [1.66, 8.14, 41.7], [3.57, 6.26, 41.71], [0.72, 5.34, 40.76], [1.67, 10.01, 39.8], [7.37, 8.14, 39.8], [2.62, 7.2, 38.87], [1.66, 4.4, 37.9], [7.37, 6.27, 37.9], [0.71, 9.07, 36.95], [1.66, 6.29, 35.93], [3.57, 8.12, 35.96], [6.43, 7.22, 34.96], [1.69, 8.15, 33.99], [3.63, 6.32, 33.98], [0.76, 5.42, 32.92], [1.71, 10.16, 32.25], [7.35, 8.18, 32.0], [2.74, 7.49, 30.9], [1.59, 13.68, 43.44], [3.65, 0.73, 43.44], [6.42, 14.67, 42.59], [1.66, 0.67, 41.7], [3.57, 13.73, 41.71], [0.72, 12.81, 40.76], [1.67, 2.54, 39.8], [7.37, 0.67, 39.8], [2.62, 14.68, 38.87], [1.66, 11.87, 37.9], [7.37, 13.74, 37.9], [0.71, 1.6, 36.95], [1.67, 13.72, 36.04], [3.56, 0.65, 36.03], [6.39, 14.64, 35.18], [1.62, 0.63, 34.17], [3.56, 13.68, 34.12], [0.67, 12.71, 33.32], [1.64, 2.52, 32.41], [7.12, 0.39, 32.66], [2.37, 14.43, 31.45], [5.39, 2.47, 43.44], [7.46, 4.46, 43.44], [2.62, 3.47, 42.59], [5.47, 4.4, 41.7], [7.37, 2.53, 41.71], [4.52, 1.6, 40.76], [5.47, 6.27, 39.8], [3.56, 4.4, 39.8], [6.42, 3.47, 38.87], [5.47, 0.67, 37.9], [3.56, 2.53, 37.9], [4.51, 5.34, 36.95], [5.46, 2.59, 36.03], [7.37, 4.45, 35.98], [2.62, 3.53, 35.03], [5.42, 4.47, 34.04], [7.31, 2.56, 34.13], [4.46, 1.54, 33.4], [5.55, 6.44, 31.94], [3.41, 4.33, 32.14], [6.24, 3.47, 31.52], [5.39, 9.95, 43.44], [7.46, 11.94, 43.44], [2.62, 10.94, 42.59], [5.47, 11.88, 41.7], [7.37, 10.0, 41.71], [4.52, 9.07, 40.76], [5.47, 13.74, 39.8], [3.56, 11.87, 39.8], [6.42, 10.94, 38.87], [5.47, 8.14, 37.9], [3.56, 10.0, 37.9], [4.51, 12.81, 36.95], [5.47, 9.98, 36.0], [7.36, 11.84, 36.03], [2.64, 10.92, 35.07], [5.49, 11.86, 34.1], [7.4, 9.97, 34.1], [4.56, 9.1, 33.19], [5.6, 13.63, 31.68], [3.68, 11.83, 32.28], [6.5, 10.91, 31.49]], "largest_force_eV_per_A": 0.056}, "notes_on_the_results": {"warnings": ["Bi₂Ti₄O₁₁'s bare levels, and so the dipole, are those of its partly filled plane, and may be far from a real surface's. So may the line-up, where the crystals hardly bond.", "The Fermi level has reached r²SCAN's own conduction band, whose carriers hold it back, so the barriers are less sure. The edges are read just behind the relaxed atoms.", "The joined cell has rearranged, moving an atom of O in Bi₂Ti₄O₁₁ by 2.3 Å, and another search could end elsewhere.", "The crystals have begun to react or mix, and the values include that. These atoms have lost at least half of their shortest bonds to their own crystal, and are bonded to the other: 3 O of Bi₂Ti₄O₁₁ (from Bi to W), 3 O of Bi₂Ti₄O₁₁ (from Bi to Hf) and 1 Bi of Bi₂Ti₄O₁₁ (from O to Hf)."]}, "run_times": ["structure search with the learned potential PET-MAD and D3 (288 atoms): 1,399 s on 16 vCPUs (AMD EPYC).", "r²SCAN+rVV10 potentials and edges of a bulk crystal in our DFT code (34 atoms): 15 s on 16 vCPUs (AMD EPYC).", "HSE06 band edges of a bulk crystal in our DFT code (34 atoms): 14 s on 60 vCPUs (AMD EPYC).", "r²SCAN+rVV10 relaxation of a slab in our DFT code, 6 runs (84 to 288 atoms): 93 to 3,789 s each on 16 vCPUs (Intel Xeon).", "r²SCAN+rVV10 single point of a slab in our DFT code, 2 runs (288 atoms): 583 to 660 s each on 60 vCPUs (Intel Xeon).", "r²SCAN+rVV10 single point of a slab in our DFT code, 3 runs (84 to 204 atoms): 64 to 403 s each on 16 vCPUs (Intel Xeon)."]}